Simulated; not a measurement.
{"film": "amorphous In–Ga oxide (In:Ga = 3:1)", "defect": "a doubly ionised oxygen vacancy", "series": "Oxygen vacancies in whole cells of amorphous In–Ga–Zn oxides, from film to film", "method": "Plane-wave PAW DFT in our DFT code, at the one k-point (¼, ¼, ¼) and at the film's own fixed lattice. r²SCAN found the structures, with the middle of a smooth cutoff at 330 eV in the searches and then at 540 eV. HSE06, DD-PBE0 and HISS are single points at those structures, at 510 eV. DD-PBE0 has 1/ε∞ = 0.255 of exact exchange, by the film's calculated ε∞, and HISS is a double range-separated hybrid. An even number of electrons was relaxed without spin, and then tested for a lower magnetic state in r²SCAN, but not in the hybrids. \"HSE06, relaxed\" has each structure converged again in HSE06. The search alone was at the k-point (½, ½, ½). A site is named by the metals about its O in the perfect film. A vacancy's site is the O's place that is left over when all O are matched to those by the least movement. The vacancy was relaxed at every O, and again with each near O halfway into it. Further starts came from a learned potential, which relaxed nine hard shakes at every O, and annealed the 16 lowest sites for 16 ps at up to 900 K. The neutral vacancy was relaxed at every O and about the lowest ionised forms, with metals drawn together, but had no anneal of its own, which may raise the level. A neutral form counts only if it keeps its electrons, though one that gives them to the conduction band may lie lower. A minimum or a hop wasn't kept if its atoms that move over 0.5 Å (16 or more, for a neutral form) form a chain across the cell, and so join their own images. A glass can relax for good when it's disturbed. So at low or limiting minima the defect was undone and the film relaxed, and any gain of over 0.05 eV was added back there, and at each minimum that is nearer to that film than to the first. That test can miss a gain, so a low site may still owe some of its depth to one. It can also find a gain that a form hadn't taken, which puts that form too high. A vacancy's O was put back in its own place and in other holes, 24 of them for the lowest sites. Hops between those minima were then tried in rounds, the likeliest to carry the flow first, by nudged elastic bands, and each saddle was converged and relaxed down both sides. It gets the lesser of their gains, and lies no lower than either. A converged elastic band also joins its own ends, at its top, and a low one that failed to was run longer, with twice the images. A band can step over a narrow saddle or a gain, or pass through a minimum or a hop that spans the cell, and so may join its ends too low. A minimum's chain across the cell was counted from the first film. But once the search had ended, up to two refused minima of charge +2 were tested further, if they lay over 0.05 eV under the lowest and had no chain as counted from a film that had relaxed for good. Each was kept if it stayed that low after more tests for a gain, and also after allowing for its change against plain vacancies in a cell four times as large. A gain that those tests found was also added back at any kept minimum that is nearer to its film than to every earlier one. The long-range barrier is the top of the lowest way that was found from a site to its own periodic image, over the cell's lowest site, without the zero-point energy. The diffusivity D is that of one defect in equilibrium on the whole periodic network, as the mean of three axes. The search aims at the lowest way in any direction, so D is often that of one channel, which repeats from cell to cell. Rates are from harmonic transition-state theory with quantum modes and no thermal expansion, times Skodje and Truhlar's tunnelling factor for a parabolic barrier. A prefactor is one saddle's rate divided by exp(−barrier/kT), so it includes the zero-point energy, which the barrier leaves out. Every method's rate has r²SCAN's prefactor, in which any other mode within 15 cm⁻¹ of zero counts as 15. The modes are the whole cell's, at the search's settings. A site's share of the time includes its vibrations' free energy, and a rate from the lowest site counts only for that site's share. Only the sites and saddles that matter most were converged at 540 eV, and have their own hybrids and modes. The rest keep the search's energies, moved as those moved on average, though a hybrid can reorder them by a few tenths of an eV. A linear fit of ours, of the hybrids' energies to interatomic distances, then picked any further minima of charge +2 that a hybrid might put under the lowest, and up to three of those were converged too. One was passed over if it lay in another relaxed film, or if its own or a neighbour's undoing showed a gain in r²SCAN, or by that fit one of over half its depth in a hybrid. No value is the fit's. It also picked saddles to converge, where their assumed heights made a hybrid's way across seem too low or too high. A step's free energy is never taken as lower than that of either end. Where unconverged minima more than halved D in that way, the weightiest were converged too. A missed hop would make D too low, and a missed deeper site too high. A real film also has rarer and deeper sites than one cell, and other defects that trap, so fewer defects should move more slowly there. A formation energy has the Fermi level at the same method's conduction edge, with the atoms at rest, counts O from ½O₂ and H from ½H₂, and has Kumagai and Oba's correction for a charge's images, as the mean over the cell's converged structures at that charge. The level is the Fermi level at which the lowest forms that were found at the two charges tie, wherever they lie in the cell. It's counted from that edge, so one in the gap is negative. D is the vacancy's, as the net flow of O that it carries, and not a tracer's. D at the edge is for the Fermi level at the conduction edge, if the ionised vacancy freely becomes the cell's lowest neutral one, which is assumed not to move. That one's hops would raise it, and a lower neutral form would lower it. It leaves out the charge +1, and the change in vibrations between those two. In, Ga and Zn count as bonded to O within 2.65, 2.35 and 2.5 Å, and to H within 2.45, 2.2 and 2.25. A bond to O is broken or made if it passes that by 0.15 Å on both sides.", "film's_making": "The film is modelled by 8 cubic, periodic and stoichiometric cells of 180 atoms, with no surface and no hydrogen of their own. A learned potential cooled each from a melt, at 10 K/ps from 1,900 to 700 K, at no pressure. r²SCAN relaxed the cells to zero pressure, though a cube keeps a shear stress of about 1 GPa, and aged them: it put a vacancy (neutral, and +2) or a proton at each O, or a hydride beside each metal atom, relaxed, undid that and relaxed again, and kept any form that was over 0.04 eV lower with no O–O or metal–metal bond. A wider search can still find lower ones. A sputtered or ALD film isn't made so, and its structure may differ.", "known_errors": "An ionised vacancy's change fills much of so small a cell, so one cell's figures are rough. In six cells of different compositions, r²SCAN's search went on with more starts at every O, about 65% more hops and a longer anneal at 1,000 K. That found a lower way across in three, by 0.10 to 0.32 eV, and moved the barrier by 0.13 eV (root mean square; 9%) and D at 300 °C by 0.9 of a decade. In 12 cells the lowest site and the two weightiest saddles were converged again in a cell eight times as large, in r²SCAN at the lower cutoff and with no new search. The heights of 19 saddles moved by 0.27 eV (root mean square; 19% of the mean barrier), and by up to 0.8, while 5 didn't converge. None of those cells was of lowered density. A minimum that is nearer to several relaxed films than to the first takes the greatest of their gains, which may be too much. At the search's own sites every method takes r²SCAN's gain, which the lowest has in about a third of the cells. Some of a site's depth in a hybrid may be a gain of the film's that r²SCAN lacks. The remaining tests were of single hops in such films. At the full cutoff and with opposite finite differences, 12 hops' r²SCAN prefactors moved by 0.08 of a decade (root mean square; 20%), but the harmonic approximation itself wasn't tested. At the same structures, 31 r²SCAN barriers differed in VASP by 0.05 eV (root mean square; 6%). Against the RPA at the same structures, 36 barriers of defects with H were on average 12% lower in r²SCAN, and 7 to 8% in HSE06 and DD-PBE0, while HISS's scattered by 12%. For 24 of bare vacancies, the root mean square difference was 5% in HSE06 and DD-PBE0, 10% in r²SCAN and 14% in HISS.", "lab_check": "We found no measured barrier or rate that is known to be this defect's, so these values are unchecked. Models of films' anneals and transistors' drift that were built on like calculations have missed their tests against measurements.", "cell": {"name": "cell 6", "atoms": "In54 Ga18 O108", "side_Å": 13.28, "film's_density_g/cm³": 6.51, "defects_per_cm³": "4e+20"}, "search": "765 relaxations and 675 tried hops gave 450 minima and 286 saddles that were kept. Of those, 7 sites and 15 tops were converged at 540 eV and kept, which in r²SCAN at 300 °C have 96% of the defect's time and 77% of the resistance. The main ones are given.", "lowest_sites": [{"site": "O 104 (In4)", "film's_change": {"furthest_move": "In by 1.22 Å", "move_over_0.5_Å": "5 In, 14 O and 1 Ga", "bonds_broken": "6 In–O and 2 Ga–O", "bonds_made": "11 In–O and 2 Ga–O"}, "over_the_lowest_eV": {"r²SCAN": 0.0, "HSE06": 0.04, "DD-PBE0": 0.04, "HISS": 0.18, "HSE06, relaxed": 0.06}, "share_of_the_defect's_time_in_r²SCAN": {"100 °C": "98%", "400 °C": "76%"}, "notes": ["The site and the change that are given are counted from the first film, by which this form spans the cell. It lies nearer to a film that has itself relaxed, in which it's the vacancy of an O on In2Ga, 9.2 Å from that site, and moves 2 atoms by over 0.5 Å. It was kept after the search had ended, so no hop from it or neutral form about it was tried, and the barrier and D take the search's way across, which wasn't sought in its own film.", "In r²SCAN at the search's settings it lies 0.09 eV (7% of the long-range barrier) under the lowest site that the search kept. Relaxed again in a cell four times as large, where its form may change, it falls by 0.04 eV (3%) against plain vacancies, which isn't included.", "Its own film has gained 0.32 eV in the search's r²SCAN, and at the higher cutoffs 0.31 eV in r²SCAN, 0.41 eV in HSE06, 0.41 eV in DD-PBE0 and 0.49 eV in HISS. Each method had its own gain added back, with HSE06's for relaxed HSE06. For D that gain is a free energy, with both films' vibrations, and is never under zero. The search's own sites lack those corrections, so their shares of the time don't quite compare, and for D at the edge the neutral form has the vibrations of the lowest of them."]}, {"site": "O 104 (In4)", "film's_change": {"furthest_move": "O by 1.43 Å", "move_over_0.5_Å": "6 O and 1 In", "bonds_broken": "4 In–O and 2 Ga–O", "bonds_made": "3 In–O"}, "over_the_lowest_eV": {"r²SCAN": 0.1, "HSE06": 0.0, "DD-PBE0": 0.0, "HISS": 0.0, "HSE06, relaxed": 0.0}, "share_of_the_defect's_time_in_r²SCAN": {"100 °C": "1%", "400 °C": "6%"}}], "lowest_way_across_in_r²SCAN": {"steps": 8, "sites": "O 114 (In2Ga), O 118 (In3Ga), O 164 (In2Ga2), O 127 (In4), O 76 (In4), O 114 (In2Ga)"}, "limiting_steps": [{"step": "O moves into the vacancy", "top": "a saddle", "sites": ["In4", "In2Ga"], "O_moves_Å": 2.19, "film's_change": {"furthest_move": "O by 2.19 Å", "move_over_0.5_Å": "4 O and 2 In", "bonds_broken": "3 In–O and 1 Ga–O", "bonds_made": "4 In–O"}, "moving_O's_metals": "In at 1.98 Å (4 O), In at 2.02 Å (6 O)", "atoms_within_3.5_Å_of_the_moving_O_xyz": "O 0.00 0.00 0.00; In -0.52 1.53 1.13; In 0.94 -1.75 0.38; O -0.96 1.27 -2.26; O 1.21 -1.82 -1.75; O -2.42 0.71 1.42; In -2.69 0.50 -1.40; O 2.70 -0.81 1.43; In 0.12 -0.74 -3.12; O -0.01 -2.46 2.19; O -0.33 3.30 0.08; Ga 3.13 1.00 0.95", "imaginary_wavenumber_cm⁻¹": 96, "over_the_lowest_site_eV": {"r²SCAN": 1.3, "HSE06": 1.29, "DD-PBE0": 1.3, "HISS": 1.49, "HSE06, relaxed": 1.29}, "prefactor_from_r²SCAN's_lowest_site_THz": {"100 °C": 6.1, "200 °C": 6.2, "300 °C": 6.3, "400 °C": 6.4}, "share_of_the_network's_resistance_in_r²SCAN": {"100 °C": "25%", "400 °C": "7%"}, "sets_the_barrier_in": ["r²SCAN"]}, {"step": "O moves into the vacancy", "top": "a saddle", "sites": ["In2Ga2", "In3Ga"], "O_moves_Å": 1.61, "film's_change": {"furthest_move": "O by 1.61 Å", "move_over_0.5_Å": "5 O and 1 Ga", "bonds_broken": "6 In–O and 1 Ga–O", "bonds_made": "1 Ga–O"}, "moving_O's_metals": "Ga at 1.89 Å (5 O), In at 2.04 Å (5 O), In at 2.21 Å (6 O)", "atoms_within_3.5_Å_of_the_moving_O_xyz": "O 0.00 0.00 0.00; Ga 0.45 1.56 -0.96; In -0.18 -0.94 1.80; In 1.26 -1.43 -1.13; O 0.70 0.25 -2.38; Ga -2.58 -0.09 -0.85; O 0.38 -2.74 0.47; O 0.88 2.61 0.65; O -2.33 -1.61 0.05; O -1.20 2.29 -1.41; O 0.39 0.95 2.82; O -0.30 -2.32 -2.29; O 2.70 -0.63 1.92; In 2.30 1.43 2.04; In -0.71 2.76 2.01", "imaginary_wavenumber_cm⁻¹": 130, "over_the_lowest_site_eV": {"r²SCAN": 1.36, "HSE06": 1.42, "DD-PBE0": 1.42, "HISS": 1.6, "HSE06, relaxed": 1.43}, "prefactor_from_r²SCAN's_lowest_site_THz": {"100 °C": 22.0, "200 °C": 23.0, "300 °C": 24.0, "400 °C": 24.0}, "share_of_the_network's_resistance_in_r²SCAN": {"100 °C": "20%", "400 °C": "15%"}}, {"step": "O moves into the vacancy", "top": "a saddle", "sites": ["In3Ga", "Ga4"], "O_moves_Å": 1.84, "film's_change": {"furthest_move": "O by 1.84 Å", "move_over_0.5_Å": "6 O", "bonds_broken": "1 In–O and 2 Ga–O", "bonds_made": "4 In–O and 1 Ga–O"}, "moving_O's_metals": "Ga at 1.87 Å (5 O), In at 2.04 Å (5 O), In at 2.19 Å (6 O)", "atoms_within_3.5_Å_of_the_moving_O_xyz": "O 0.00 0.00 0.00; Ga 0.34 1.56 -0.97; In -0.34 -0.99 1.75; In 1.14 -1.43 -1.19; O 0.55 0.27 -2.41; Ga -2.49 0.16 -0.82; O 0.23 -2.74 0.41; O -2.39 -1.45 0.02; O 0.71 2.64 0.63; O -1.46 2.07 -1.28; O 0.23 0.91 2.78; In 2.13 1.40 1.99; O 2.58 -0.65 1.90; O -0.42 -2.30 -2.35", "imaginary_wavenumber_cm⁻¹": 136, "over_the_lowest_site_eV": {"r²SCAN": 1.34, "HSE06": 1.41, "DD-PBE0": 1.41, "HISS": 1.61, "HSE06, relaxed": 1.42}, "prefactor_from_r²SCAN's_lowest_site_THz": {"100 °C": 8.7, "200 °C": 9.0, "300 °C": 9.2, "400 °C": 9.3}, "share_of_the_network's_resistance_in_r²SCAN": {"100 °C": "14%", "400 °C": "8%"}}, {"step": "O moves into the vacancy", "top": "a saddle", "sites": ["In3Ga", "In3Ga"], "O_moves_Å": 1.75, "film's_change": {"furthest_move": "O by 1.75 Å", "move_over_0.5_Å": "2 O", "bonds_broken": "4 In–O", "bonds_made": "3 In–O"}, "moving_O's_metals": "Ga at 1.81 Å (4 O), In at 2.04 Å (6 O)", "atoms_within_3.5_Å_of_the_moving_O_xyz": "O 0.00 0.00 0.00; Ga 1.56 0.92 -0.06; In -1.77 0.21 0.98; O 1.66 1.39 -1.88; In 1.43 -1.33 2.10; O 2.72 -0.16 0.94; In -0.17 0.91 -2.85; O -0.62 0.72 2.85; O -1.41 -0.69 -2.58; O 1.58 2.47 1.00; O -0.20 -2.60 1.88; O -3.33 0.33 -0.56; O -2.60 -1.99 0.89; O -2.32 2.44 0.93; In -0.94 -3.37 0.02", "imaginary_wavenumber_cm⁻¹": 140, "over_the_lowest_site_eV": {"r²SCAN": 1.25, "HSE06": 1.21, "DD-PBE0": 1.21, "HISS": 1.3, "HSE06, relaxed": 1.22}, "prefactor_from_r²SCAN's_lowest_site_THz": {"100 °C": 25.0, "200 °C": 29.0, "300 °C": 32.0, "400 °C": 34.0}, "share_of_the_network's_resistance_in_r²SCAN": {"100 °C": "0%", "400 °C": "3%"}, "sets_the_barrier_in": ["HSE06", "DD-PBE0", "HISS", "HSE06, relaxed"]}], "long-range_barrier_eV": {"r²SCAN": 1.3, "HSE06": 1.21, "DD-PBE0": 1.21, "HISS": 1.3, "HSE06, relaxed": 1.22}, "its_range_across_methods": {"eV": 0.09, "percent_of_their_mean": 7}, "that_barrier_plus_the_lowest_site's_formation_energy_eV": {"r²SCAN": 2.71, "HSE06": 2.68, "DD-PBE0": 3.34, "HISS": 3.65, "HSE06, relaxed": 2.71}, "plainly_relaxed_vacancies_over_the_lowest_site_in_r²SCAN_eV": {"least": 0.17, "median": 1.25}, "level_(+2/0)_between_the_lowest_forms,_from_the_conduction_edge_eV": {"r²SCAN": 0.5, "HSE06": 0.36, "DD-PBE0": 0.04, "HISS": 0.12, "HSE06, relaxed": 0.33}, "diffusivity": {"100 °C": {"log10_of_D_in_cm²/s": {"r²SCAN": -18.5, "HSE06": -17.6, "DD-PBE0": -17.6, "HISS": -18.1, "HSE06, relaxed": -17.4}, "range_in_decades": 1.1, "log10_of_D_at_the_edge": "the same"}, "200 °C": {"log10_of_D_in_cm²/s": {"r²SCAN": -14.6, "HSE06": -14.1, "DD-PBE0": -14.1, "HISS": -14.6, "HSE06, relaxed": -14.0}, "range_in_decades": 0.7, "log10_of_D_at_the_edge": {"r²SCAN": -14.6, "HSE06": -14.1, "DD-PBE0": -14.2, "HISS": -14.6, "HSE06, relaxed": -14.0}}, "300 °C": {"log10_of_D_in_cm²/s": {"r²SCAN": -12.1, "HISS": -12.3, "HSE06, relaxed": -11.7}, "range_in_decades": 0.7, "log10_of_D_at_the_edge": "the same"}, "400 °C": {"log10_of_D_in_cm²/s": {"r²SCAN": -10.4, "HSE06": -10.3, "DD-PBE0": -10.3, "HISS": -10.7, "HSE06, relaxed": -10.1}, "range_in_decades": 0.6, "log10_of_D_at_the_edge": "the same"}}, "Arrhenius_fit_of_D": {"activation_energy_eV": {"r²SCAN": 1.35, "HSE06": 1.22, "DD-PBE0": 1.22, "HISS": 1.23, "HSE06, relaxed": 1.23}, "log10_of_D0_in_cm²/s": {"r²SCAN": -0.3, "HSE06": -1.1, "DD-PBE0": -1.1, "HISS": -1.5, "HSE06, relaxed": -0.9}}, "notes": ["The defect was undone at 28 minima of charge +2, and gains of up to 0.32 eV were added back at 8 of all 450. Without that, r²SCAN's barrier in the search would be 1.61 eV and not 1.29.", "The form that was kept after the search lies about as low, or lower.", "At 2 of the converged sites and tops the run in relaxed HSE06 failed or moved away, so the HSE06 single point stands in, plus the others' mean change on relaxing.", "At 1 of the sites and tops that matter the run at the full cutoff failed or moved away, so the search's energy stands in."], "run_times": ["rough r²SCAN relaxations of a search, in our DFT code, 136 runs (180 atoms): 65 to 1,615 s each on 4 vCPUs (AMD EPYC, Intel Xeon).", "rough r²SCAN searches for saddles, from guesses or nudged elastic bands, with their descents, in our DFT code, 381 runs (179 atoms): 144 to 6,627 s each on 4 vCPUs (AMD EPYC, Intel Xeon).", "rough r²SCAN nudged elastic bands with twice the images, and their saddles and descents, in our DFT code (179 atoms): 1,609 s on 8 vCPUs (AMD EPYC).", "rough r²SCAN relaxations of a search, in our DFT code, 40 runs (180 atoms): 86 to 1,163 s each on 8 vCPUs (AMD EPYC, Intel Xeon).", "rough r²SCAN relaxations in a cell four times as large, in our DFT code, 6 runs (719 to 720 atoms): 147 to 1,999 s each on 16 vCPUs (AMD EPYC, Intel Xeon).", "r²SCAN relaxation and single point, in our DFT code, 9 runs (179 to 180 atoms): 231 to 766 s each on 8 vCPUs (AMD EPYC, Intel Xeon).", "single points in HSE06, DD-PBE0, HISS, with the search for lower states, in our DFT code, 24 runs (179 to 180 atoms): 41 to 78 s each on one H100.", "HSE06 relaxation and single point, in our DFT code, 8 runs (179 atoms): 21 to 38 s each on one H100.", "the whole cell's rough r²SCAN force constants, by finite differences, in our DFT code, 25 runs (179 to 180 atoms): 134 to 203 s each on one H100.", "r²SCAN saddle search and single point, in our DFT code, 15 runs (179 atoms): 222 to 831 s each on 8 vCPUs (AMD EPYC, Intel Xeon).", "HSE06 saddle search and single point, in our DFT code, 13 runs (179 atoms): 32 to 42 s each on one H100.", "the molecule O₂ in each method, in our DFT code (2 atoms): 43 s on one H200."]}